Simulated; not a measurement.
{"material": "C2/c Y₂GeO₅(10-1) on P2₁/m V₂O₅(001)", "family": "junctions of semiconductors and insulators", "design": {"substrate": "V2O5", "film": "Y2GeO5", "fit": 1}, "method": "One abrupt interface between two stoichiometric slabs in vacuum, at 0 K, with the film strained to the substrate. Indices are on the axes of each space group's standard setting. Each crystal was relaxed beforehand in r²SCAN+rVV10 in VASP. The learned potential PET-MAD ranked its faces and endings, and with D3 chose the arrangement, and but for magnetic metals and some other magnets set the film's thinning and inner displacements and each slab's far face, which DFT holds as they are. r²SCAN+rVV10 in our DFT code (PAW, 480 eV, dipole correction) relaxed up to 6 Å on each side of the interface, and the same atoms of each slab alone, for up to three pairs of endings. The values are those of the pair with the highest work of separation less the cost of its two cuts, which is the potential's less what the bare slabs gain in DFT. Band edges are those of the unstrained bulk crystals in HSE06, plus any spin–orbit shift from r²SCAN in VASP, lined up by the atoms' potentials in each slab's middle, and followed to the interface along any field there.", "check_against_measurements": {"summary": "The valence offsets were compared with published measurements on 103 pairs, whatever face was measured, and the conduction offsets on 40, many of them derived from measured gaps. They were 0.91 and 0.93 eV off (root mean square). Half of the valence offsets were within 0.38 eV, but 19 missed by over 1 eV, and the worst by 3.9 eV. Sorted afterwards, those with a face that is said to be made neutral by a partly filled plane, or with a warning of a field, did no better than predicting no change, and those with a gap of over 6 eV were about 1.2 eV off. The work and the dipole are unchecked. About a fifth of the library was added after this comparison: most of its magnets, ordered alloys and semimetals, every crystal of over 24 atoms, and those with Pr, Nd or a noble gas.", "properties": {"valence offset": {"bar": "missed, with a mean error in a change of 0.92 eV, against a bar of 0.35 and 1.76 for predicting no change", "least_change_taken_as_resolved": "0.95 eV"}, "conduction offset": {"bar": "missed, with a mean error in a change of 0.70 eV, against a bar of 0.35 and 1.42 for predicting no change", "least_change_taken_as_resolved": "0.95 eV"}}}, "known_limit": "Our DFT code often warns that a k-mesh, which is shifted off Γ, lacks the crystal's symmetry. For 107 bulk crystals with that warning, the HSE06 gaps were within 0.1 eV of VASP's. Its effect on the slabs is untested.", "warnings": ["Only those faces of Y₂GeO₅ that have small cells were tried, so it may have one of lower energy.", "Nothing tests how far the two crystals would react in time, or whether this interface could be grown. Other faces, endings or oxygen contents can give very different values."], "caution": "Some of these results are doubtful; see the notes after them.", "substrate": {"formula": "V2O5", "space_group": "P2_1/m", "lattice_lengths_A": [6.248, 3.549, 6.996], "face": "(001)", "cells_in_the_ending": 1, "outer_planes_before_relaxing": "O, VO at 1.5 Å, O₂ at 2.2 Å, V at 2.8 Å", "on_the_relaxed_bare_face": "each element's outermost atom lies at a depth of 0.0 Å for O and 1.5 Å for V", "hse06_gap_eV": 2.83, "r2scan_rvv10_gap_without_spin_orbit_coupling_eV": 1.75, "spin_orbit_coupling_included": false, "bare_ionisation_energy_eV": 9.77, "bare_electron_affinity_eV": 6.94}, "film": {"formula": "Y2GeO5", "space_group": "C2/c", "lattice_lengths_A": [14.874, 6.804, 10.409], "face": "(10-1)", "cells_in_the_ending": 1, "outer_planes_before_relaxing": "O₂, Y₂O₂ at 0.4 Å, Ge₂O₂ at 1.0 Å, Y₂O₂ at 1.9 Å", "on_the_relaxed_bare_face": "each element's outermost atom lies at a depth of 0.0 Å for O, 0.7 Å for Y and 0.9 Å for Ge", "note": "The lattice lengths are the unstrained crystal's, and the bare levels the strained film's.", "hse06_gap_eV": 5.86, "r2scan_rvv10_gap_without_spin_orbit_coupling_eV": 4.73, "spin_orbit_coupling_included": true, "bare_ionisation_energy_eV": 8.21, "bare_electron_affinity_eV": 2.35}, "fit": "1 cell of Y₂GeO₅(10-1) on 4 of V₂O₅(001), with [010] along [010], in 88.7 Å² and 296 atoms; the film is strained by +4.3% and −3.0% in the plane and +0.1% along its normal", "values": {"valence_offset_eV": 1.56, "conduction_offset_eV": 4.59, "work_of_separation_J_per_m2": 0.35, "shortest_distance_across_A": 2.5, "interface_dipole_eV": -0.0, "alignment": "staggered (type II), with the lower conduction edge in V₂O₅ and the higher valence edge in Y₂GeO₅"}, "standard_errors": {}, "definitions": {"valence_offset_eV": "The film's valence edge less the substrate's.", "conduction_offset_eV": "The film's conduction edge less the substrate's.", "work_of_separation_J_per_m2": "The energy to part the interface into two relaxed slabs, with the film still strained.", "shortest_distance_across_A": "The shortest distance between an atom of the substrate and one of the film.", "interface_dipole_eV": "How far joining raises the film's levels against the substrate's, from where a common vacuum level puts them."}, "search": ["the learned potential PET-MAD, with D3's dispersion, relaxed 32 placings, and has a work of separation of 0.53 J/m² for this one", "V₂O₅ ends, before relaxing and in one cell of its face, in O, VO at 1.5 Å, O₂ at 2.2 Å, V at 2.8 Å", "Y₂GeO₅ ends, before relaxing and in one cell of its face, in O₂, Y₂O₂ at 0.4 Å, Ge₂O₂ at 1.0 Å, Y₂O₂ at 1.9 Å"], "other_endings": [], "bonding": "shortest distance across 2.50 Å (O–O, the film's atom first); contacts within 1.17 times their covalent radii and 0.7 Å of both atoms' shortest: Y–O 6.8 per nm² at 2.58–2.71 Å", "structure": {"cell_A": [[7.098, 0.0, 0.0], [0.0, 12.496, 0.0], [0.0, 0.0, 56.0]], "symbols": "O O V O O V O O V O O V O O O O V O O V O O V O O V O O O O V O O V O O V O O V O O O O V O O V O O V O O V O O O O V O O V O O V O O V O O O O V O O V O O V O O V O O O O V O O V O O V O O V O O O O V O O V O O V O O V O O O O V O O V O O V O O V O O O O V O O V O O V O O V O O O O V O O V O O V O O V O O O O V O O V O O V O O V O O O O O O Y Y O O Ge Ge Y Y O O O O O O O O Y Y Ge Ge O O Y Y O O O O O O O O Y Y O O Ge Ge Y Y O O O O O O O O Y Y Ge Ge O O Y Y O O O O O O O O Y Y O O Ge Ge Y Y O O O O O O O O Y Y Ge Ge O O Y Y O O O O O O O O Y Y O O Ge Ge Y Y O O O O O O O O Y Y Ge Ge O O Y Y O O O O", "substrate_atoms": 168, "positions_from_the_learned_potential_A": [[2.66, 1.88, 7.15], [2.66, 5.88, 8.53], [2.66, 1.48, 8.65], [0.89, 1.51, 9.27], [2.66, 3.38, 9.39], [2.66, 4.91, 9.95], [0.88, 5.21, 10.41], [2.66, 0.82, 10.89], [0.88, 1.13, 11.34], [0.89, 2.66, 11.87], [2.66, 4.53, 12.04], [0.88, 4.57, 12.64], [0.89, 0.15, 12.77], [2.66, 1.95, 14.14], [0.89, 4.15, 14.15], [2.66, 5.95, 15.52], [2.66, 1.55, 15.67], [0.89, 1.56, 16.27], [2.66, 3.43, 16.42], [2.66, 4.97, 16.95], [0.89, 5.29, 17.42], [2.66, 0.85, 17.87], [0.89, 1.16, 18.34], [0.89, 2.71, 18.87], [2.66, 4.58, 19.02], [0.89, 4.58, 19.62], [0.89, 0.19, 19.77], [2.66, 1.99, 21.14], [0.89, 4.18, 21.15], [2.65, 6.04, 22.53], [2.67, 1.61, 22.65], [0.9, 1.62, 23.26], [2.65, 3.5, 23.38], [2.63, 5.02, 23.92], [0.84, 5.35, 24.41], [2.69, 0.94, 24.92], [0.89, 1.25, 25.33], [0.89, 2.78, 25.86], [2.58, 4.68, 25.89], [0.77, 4.7, 26.63], [0.88, 0.26, 26.78], [1.0, 4.15, 28.1], [2.66, 8.13, 7.15], [2.66, 12.13, 8.53], [2.66, 7.73, 8.65], [0.89, 7.76, 9.27], [2.66, 9.63, 9.39], [2.66, 11.16, 9.95], [0.88, 11.46, 10.41], [2.66, 7.07, 10.89], [0.88, 7.38, 11.34], [0.89, 8.91, 11.87], [2.66, 10.78, 12.04], [0.88, 10.82, 12.64], [0.89, 6.4, 12.77], [2.66, 8.2, 14.14], [0.89, 10.4, 14.15], [2.66, 12.2, 15.52], [2.66, 7.8, 15.67], [0.89, 7.81, 16.27], [2.66, 9.67, 16.42], [2.66, 11.22, 16.95], [0.89, 11.54, 17.42], [2.66, 7.1, 17.87], [0.89, 7.41, 18.34], [0.89, 8.96, 18.87], [2.66, 10.83, 19.02], [0.89, 10.83, 19.62], [0.89, 6.44, 19.77], [2.66, 8.24, 21.14], [0.89, 10.43, 21.15], [2.7, 12.25, 22.53], [2.65, 7.88, 22.65], [0.87, 7.87, 23.27], [2.67, 9.75, 23.43], [2.69, 11.29, 23.95], [0.93, 11.6, 24.41], [2.66, 7.23, 24.9], [0.89, 7.5, 25.33], [0.89, 9.02, 25.86], [2.72, 10.89, 26.12], [1.0, 10.95, 26.63], [0.89, 6.51, 26.77], [0.76, 10.39, 28.1], [6.21, 1.88, 7.15], [6.21, 5.88, 8.53], [6.21, 1.48, 8.65], [4.43, 1.51, 9.27], [6.21, 3.38, 9.39], [6.21, 4.91, 9.95], [4.43, 5.21, 10.41], [6.21, 0.82, 10.89], [4.43, 1.13, 11.34], [4.43, 2.66, 11.87], [6.21, 4.53, 12.04], [4.43, 4.57, 12.64], [4.44, 0.15, 12.77], [6.21, 1.95, 14.14], [4.44, 4.15, 14.15], [6.21, 5.95, 15.52], [6.21, 1.55, 15.67], [4.44, 1.56, 16.27], [6.21, 3.43, 16.42], [6.21, 4.97, 16.95], [4.44, 5.29, 17.42], [6.21, 0.85, 17.87], [4.44, 1.16, 18.34], [4.44, 2.71, 18.87], [6.21, 4.58, 19.02], [4.44, 4.58, 19.62], [4.44, 0.19, 19.77], [6.21, 1.99, 21.14], [4.44, 4.18, 21.15], [6.17, 6.01, 22.53], [6.22, 1.63, 22.65], [4.44, 1.64, 23.28], [6.2, 3.5, 23.43], [6.18, 5.04, 23.95], [4.41, 5.33, 24.43], [6.21, 0.98, 24.9], [4.44, 1.29, 25.32], [4.4, 2.8, 25.91], [6.15, 4.64, 26.12], [4.24, 4.72, 26.58], [4.5, 0.3, 26.79], [3.79, 4.45, 28.07], [6.21, 8.13, 7.15], [6.21, 12.13, 8.53], [6.21, 7.73, 8.65], [4.43, 7.76, 9.27], [6.21, 9.63, 9.39], [6.21, 11.16, 9.95], [4.43, 11.46, 10.41], [6.21, 7.07, 10.89], [4.43, 7.38, 11.34], [4.43, 8.91, 11.87], [6.21, 10.78, 12.04], [4.43, 10.82, 12.64], [4.44, 6.4, 12.77], [6.21, 8.2, 14.14], [4.44, 10.4, 14.15], [6.21, 12.2, 15.52], [6.21, 7.8, 15.67], [4.44, 7.81, 16.27], [6.21, 9.67, 16.42], [6.21, 11.22, 16.95], [4.44, 11.54, 17.42], [6.21, 7.1, 17.87], [4.44, 7.41, 18.34], [4.44, 8.96, 18.87], [6.21, 10.83, 19.02], [4.44, 10.83, 19.62], [4.44, 6.44, 19.77], [6.21, 8.24, 21.14], [4.44, 10.43, 21.15], [6.23, 12.28, 22.53], [6.2, 7.86, 22.65], [4.43, 7.89, 23.28], [6.23, 9.75, 23.38], [6.24, 11.27, 23.92], [4.46, 11.58, 24.43], [6.19, 7.19, 24.91], [4.43, 7.54, 25.32], [4.47, 9.05, 25.9], [6.29, 10.93, 25.89], [4.63, 10.97, 26.58], [4.38, 6.55, 26.79], [5.08, 10.69, 28.07], [0.72, 6.17, 48.71], [1.01, 12.42, 48.71], [6.72, 3.4, 48.85], [2.12, 9.65, 48.85], [0.7, 8.21, 48.1], [1.04, 1.97, 48.1], [3.14, 2.34, 47.79], [5.7, 8.58, 47.79], [7.04, 4.84, 47.94], [1.8, 11.09, 47.94], [5.34, 10.59, 47.01], [3.5, 4.34, 47.01], [1.17, 4.19, 46.78], [0.57, 10.44, 46.78], [3.24, 11.54, 47.01], [5.59, 5.3, 47.01], [5.62, 0.27, 46.36], [3.21, 6.52, 46.36], [0.56, 7.64, 45.89], [1.18, 1.39, 45.9], [3.51, 1.09, 46.0], [5.33, 7.34, 46.01], [2.03, 6.96, 45.15], [6.81, 0.71, 45.15], [5.43, 9.54, 45.18], [3.41, 3.28, 45.18], [0.91, 3.55, 44.6], [0.83, 9.8, 44.6], [2.61, 8.38, 44.34], [6.23, 2.13, 44.34], [1.6, 5.67, 44.1], [0.15, 11.92, 44.09], [3.72, 0.9, 43.71], [5.11, 7.15, 43.72], [2.71, 10.73, 43.5], [6.13, 4.48, 43.5], [4.37, 3.04, 43.22], [4.47, 9.29, 43.22], [6.87, 9.57, 42.69], [1.97, 3.32, 42.69], [3.29, 12.11, 42.64], [5.54, 5.86, 42.64], [1.79, 5.45, 41.88], [7.05, 11.7, 41.88], [4.72, 11.44, 41.8], [4.12, 5.19, 41.8], [6.77, 6.27, 41.46], [2.07, 0.02, 41.46], [2.07, 7.6, 41.27], [6.77, 1.35, 41.26], [4.11, 2.42, 40.92], [4.73, 8.67, 40.92], [7.05, 8.41, 40.84], [1.79, 2.16, 40.84], [5.54, 1.75, 40.09], [3.3, 8.0, 40.09], [1.97, 4.29, 40.03], [6.87, 10.54, 40.03], [4.47, 10.82, 39.5], [4.37, 4.58, 39.5], [6.13, 3.14, 39.22], [2.71, 9.38, 39.22], [5.09, 0.47, 39.02], [3.75, 6.71, 39.02], [0.2, 8.15, 38.59], [1.53, 1.9, 38.6], [6.26, 5.48, 38.39], [2.58, 11.73, 38.39], [0.82, 10.28, 38.11], [0.92, 4.04, 38.11], [3.32, 4.32, 37.58], [5.52, 10.57, 37.58], [6.84, 6.86, 37.53], [2.0, 0.61, 37.53], [5.34, 0.2, 36.77], [3.5, 6.45, 36.77], [1.17, 6.19, 36.69], [0.57, 12.44, 36.69], [3.22, 1.02, 36.36], [5.62, 7.27, 36.35], [5.62, 2.35, 36.16], [3.22, 8.59, 36.15], [0.56, 9.67, 35.81], [1.18, 3.42, 35.81], [3.5, 3.16, 35.73], [5.34, 9.41, 35.73], [1.99, 9.0, 34.98], [6.85, 2.75, 34.98], [5.52, 11.54, 34.92], [3.32, 5.29, 34.92], [0.92, 5.57, 34.39], [0.82, 11.82, 34.39], [2.61, 10.43, 34.22], [6.23, 4.18, 34.22], [1.57, 7.7, 33.93], [0.17, 1.45, 33.93], [3.72, 2.92, 33.53], [5.13, 9.17, 33.53], [2.68, 0.25, 33.24], [6.16, 6.5, 33.26], [4.37, 5.06, 32.99], [4.47, 11.31, 32.99], [6.93, 11.58, 32.48], [1.9, 5.34, 32.48], [3.29, 1.66, 32.41], [5.56, 7.9, 32.42], [1.75, 7.5, 31.63], [7.09, 1.25, 31.63], [4.74, 0.95, 31.68], [4.1, 7.2, 31.68], [6.75, 8.35, 31.23], [2.09, 2.11, 31.22], [2.06, 9.65, 31.05], [6.77, 3.4, 31.08], [4.04, 4.35, 30.89], [4.79, 10.6, 30.88], [0.0, 10.53, 30.57], [1.73, 4.29, 30.57], [5.48, 3.84, 29.95], [3.36, 10.09, 29.94], [2.11, 6.3, 29.87], [6.73, 0.05, 29.87], [4.69, 0.4, 29.4], [4.16, 6.65, 29.41], [5.98, 5.38, 29.3], [2.88, 11.63, 29.26], [5.09, 2.46, 29.0], [3.77, 8.7, 29.01]], "relaxed_positions_A": [[2.66, 1.88, 7.15], [2.66, 5.88, 8.53], [2.66, 1.48, 8.65], [0.89, 1.51, 9.27], [2.66, 3.38, 9.39], [2.66, 4.91, 9.95], [0.88, 5.21, 10.41], [2.66, 0.82, 10.89], [0.88, 1.13, 11.34], [0.89, 2.66, 11.87], [2.66, 4.53, 12.04], [0.88, 4.57, 12.64], [0.89, 0.15, 12.77], [2.66, 1.95, 14.14], [0.89, 4.15, 14.15], [2.66, 5.95, 15.52], [2.66, 1.55, 15.67], [0.89, 1.56, 16.27], [2.66, 3.43, 16.42], [2.66, 4.97, 16.95], [0.89, 5.29, 17.42], [2.66, 0.85, 17.87], [0.89, 1.16, 18.34], [0.89, 2.71, 18.87], [2.66, 4.58, 19.02], [0.89, 4.58, 19.62], [0.89, 0.19, 19.77], [2.66, 1.99, 21.14], [0.89, 4.18, 21.15], [2.66, 6.03, 22.53], [2.67, 1.61, 22.65], [0.9, 1.61, 23.26], [2.65, 3.49, 23.38], [2.62, 5.02, 23.92], [0.84, 5.35, 24.41], [2.68, 0.9, 24.9], [0.89, 1.22, 25.34], [0.89, 2.76, 25.86], [2.57, 4.67, 25.9], [0.78, 4.66, 26.63], [0.88, 0.25, 26.78], [0.99, 4.12, 28.1], [2.66, 8.13, 7.15], [2.66, 12.13, 8.53], [2.66, 7.73, 8.65], [0.89, 7.76, 9.27], [2.66, 9.63, 9.39], [2.66, 11.16, 9.95], [0.88, 11.46, 10.41], [2.66, 7.07, 10.89], [0.88, 7.38, 11.34], [0.89, 8.91, 11.87], [2.66, 10.78, 12.04], [0.88, 10.82, 12.64], [0.89, 6.4, 12.77], [2.66, 8.2, 14.14], [0.89, 10.4, 14.15], [2.66, 12.2, 15.52], [2.66, 7.8, 15.67], [0.89, 7.81, 16.27], [2.66, 9.67, 16.42], [2.66, 11.22, 16.95], [0.89, 11.54, 17.42], [2.66, 7.1, 17.87], [0.89, 7.41, 18.34], [0.89, 8.96, 18.87], [2.66, 10.83, 19.02], [0.89, 10.83, 19.62], [0.89, 6.44, 19.77], [2.66, 8.24, 21.14], [0.89, 10.43, 21.15], [2.71, 12.25, 22.54], [2.65, 7.87, 22.66], [0.87, 7.86, 23.26], [2.67, 9.74, 23.42], [2.69, 11.28, 23.96], [0.93, 11.6, 24.41], [2.65, 7.2, 24.88], [0.88, 7.47, 25.34], [0.88, 9.01, 25.86], [2.72, 10.85, 26.09], [1.0, 10.91, 26.64], [0.89, 6.49, 26.78], [0.77, 10.36, 28.1], [6.21, 1.88, 7.15], [6.21, 5.88, 8.53], [6.21, 1.48, 8.65], [4.43, 1.51, 9.27], [6.21, 3.38, 9.39], [6.21, 4.91, 9.95], [4.43, 5.21, 10.41], [6.21, 0.82, 10.89], [4.43, 1.13, 11.34], [4.43, 2.66, 11.87], [6.21, 4.53, 12.04], [4.43, 4.57, 12.64], [4.44, 0.15, 12.77], [6.21, 1.95, 14.14], [4.44, 4.15, 14.15], [6.21, 5.95, 15.52], [6.21, 1.55, 15.67], [4.44, 1.56, 16.27], [6.21, 3.43, 16.42], [6.21, 4.97, 16.95], [4.44, 5.29, 17.42], [6.21, 0.85, 17.87], [4.44, 1.16, 18.34], [4.44, 2.71, 18.87], [6.21, 4.58, 19.02], [4.44, 4.58, 19.62], [4.44, 0.19, 19.77], [6.21, 1.99, 21.14], [4.44, 4.18, 21.15], [6.16, 6.0, 22.54], [6.22, 1.63, 22.66], [4.44, 1.64, 23.27], [6.2, 3.5, 23.42], [6.18, 5.03, 23.96], [4.4, 5.33, 24.46], [6.22, 0.96, 24.88], [4.44, 1.25, 25.34], [4.38, 2.77, 25.92], [6.15, 4.61, 26.09], [4.25, 4.67, 26.6], [4.51, 0.28, 26.81], [3.71, 4.38, 28.06], [6.21, 8.13, 7.15], [6.21, 12.13, 8.53], [6.21, 7.73, 8.65], [4.43, 7.76, 9.27], [6.21, 9.63, 9.39], [6.21, 11.16, 9.95], [4.43, 11.46, 10.41], [6.21, 7.07, 10.89], [4.43, 7.38, 11.34], [4.43, 8.91, 11.87], [6.21, 10.78, 12.04], [4.43, 10.82, 12.64], [4.44, 6.4, 12.77], [6.21, 8.2, 14.14], [4.44, 10.4, 14.15], [6.21, 12.2, 15.52], [6.21, 7.8, 15.67], [4.44, 7.81, 16.27], [6.21, 9.67, 16.42], [6.21, 11.22, 16.95], [4.44, 11.54, 17.42], [6.21, 7.1, 17.87], [4.44, 7.41, 18.34], [4.44, 8.96, 18.87], [6.21, 10.83, 19.02], [4.44, 10.83, 19.62], [4.44, 6.44, 19.77], [6.21, 8.24, 21.14], [4.44, 10.43, 21.15], [6.21, 12.27, 22.53], [6.2, 7.86, 22.65], [4.43, 7.88, 23.27], [6.22, 9.74, 23.38], [6.25, 11.27, 23.93], [4.47, 11.58, 24.46], [6.19, 7.15, 24.9], [4.43, 7.5, 25.34], [4.49, 9.02, 25.92], [6.29, 10.92, 25.9], [4.62, 10.92, 26.61], [4.36, 6.53, 26.81], [5.16, 10.62, 28.06], [0.72, 6.16, 48.69], [1.02, 12.41, 48.69], [6.73, 3.39, 48.83], [2.12, 9.64, 48.83], [0.71, 8.2, 48.07], [1.05, 1.95, 48.08], [3.14, 2.33, 47.76], [5.71, 8.57, 47.76], [7.04, 4.83, 47.92], [1.8, 11.08, 47.92], [5.34, 10.58, 46.99], [3.5, 4.33, 46.99], [1.17, 4.18, 46.75], [0.57, 10.43, 46.75], [3.25, 11.53, 46.99], [5.6, 5.29, 46.99], [5.63, 0.26, 46.33], [3.22, 6.51, 46.34], [0.56, 7.63, 45.87], [1.18, 1.38, 45.87], [3.51, 1.08, 45.98], [5.33, 7.32, 45.98], [2.03, 6.95, 45.13], [6.81, 0.7, 45.13], [5.43, 9.52, 45.15], [3.41, 3.27, 45.15], [0.91, 3.54, 44.58], [0.84, 9.79, 44.58], [2.61, 8.37, 44.32], [6.23, 2.12, 44.32], [1.6, 5.66, 44.07], [0.15, 11.91, 44.07], [3.73, 0.89, 43.69], [5.12, 7.14, 43.7], [2.71, 10.72, 43.48], [6.13, 4.47, 43.48], [4.37, 3.03, 43.2], [4.47, 9.28, 43.2], [6.87, 9.56, 42.67], [1.97, 3.31, 42.67], [3.3, 12.1, 42.61], [5.55, 5.85, 42.62], [1.8, 5.44, 41.86], [7.05, 11.69, 41.86], [4.73, 11.43, 41.78], [4.12, 5.18, 41.78], [6.77, 6.26, 41.44], [2.07, 0.01, 41.44], [2.08, 7.59, 41.24], [6.77, 1.34, 41.24], [4.11, 2.41, 40.9], [4.73, 8.66, 40.9], [7.05, 8.4, 40.82], [1.8, 2.15, 40.82], [5.54, 1.74, 40.06], [3.3, 7.99, 40.06], [1.97, 4.28, 40.01], [6.87, 10.53, 40.01], [4.47, 10.81, 39.48], [4.37, 4.57, 39.48], [6.13, 3.13, 39.2], [2.71, 9.37, 39.2], [5.09, 0.45, 39.0], [3.75, 6.7, 39.0], [0.21, 8.14, 38.57], [1.54, 1.89, 38.57], [6.26, 5.47, 38.37], [2.59, 11.72, 38.37], [0.83, 10.27, 38.09], [0.92, 4.03, 38.09], [3.32, 4.31, 37.56], [5.52, 10.56, 37.56], [6.85, 6.85, 37.51], [2.0, 0.6, 37.51], [5.34, 0.19, 36.75], [3.5, 6.44, 36.75], [1.18, 6.18, 36.67], [0.57, 12.43, 36.67], [3.22, 1.01, 36.33], [5.62, 7.26, 36.33], [5.63, 2.34, 36.13], [3.22, 8.58, 36.13], [0.57, 9.65, 35.79], [1.18, 3.41, 35.79], [3.5, 3.15, 35.71], [5.35, 9.4, 35.71], [1.99, 8.99, 34.96], [6.85, 2.74, 34.96], [5.52, 11.53, 34.9], [3.32, 5.28, 34.9], [0.92, 5.56, 34.37], [0.82, 11.81, 34.37], [2.59, 10.4, 34.12], [6.26, 4.15, 34.12], [1.57, 7.7, 33.89], [0.18, 1.45, 33.89], [3.71, 2.93, 33.48], [5.14, 9.18, 33.48], [2.66, 0.23, 33.18], [6.18, 6.48, 33.19], [4.38, 5.06, 33.0], [4.47, 11.31, 33.0], [6.93, 11.57, 32.43], [1.92, 5.32, 32.43], [3.29, 1.65, 32.39], [5.55, 7.9, 32.39], [1.73, 7.49, 31.62], [7.12, 1.24, 31.62], [4.76, 0.97, 31.65], [4.08, 7.22, 31.65], [6.72, 8.33, 31.16], [2.13, 2.09, 31.16], [2.02, 9.64, 30.92], [6.83, 3.38, 30.94], [4.11, 4.39, 30.83], [4.73, 10.64, 30.83], [-0.05, 10.51, 30.55], [1.79, 4.26, 30.55], [5.51, 3.83, 29.87], [3.34, 10.08, 29.86], [2.12, 6.3, 29.84], [6.73, 0.05, 29.83], [4.67, 0.42, 29.42], [4.18, 6.66, 29.42], [5.93, 5.33, 29.07], [2.93, 11.58, 29.04], [5.06, 2.45, 28.92], [3.79, 8.7, 28.91]], "largest_force_eV_per_A": 0.07}, "notes_on_the_results": {"warnings": ["The slab of Y₂GeO₅ carries a field, by which its levels are put 0.15 eV higher at the interface than in its middle. The values are less sure for that."]}, "run_times": ["structure search with the learned potential PET-MAD and D3 (296 atoms): 861 s on 16 vCPUs (AMD EPYC).", "r²SCAN+rVV10 potentials and edges of a bulk crystal in our DFT code, 2 runs (14 to 32 atoms): 6 to 24 s each on 16 vCPUs (AMD EPYC, Intel Xeon).", "HSE06 band edges of a bulk crystal in our DFT code (14 atoms): 11 s on 16 vCPUs (AMD EPYC).", "HSE06 band edges of a bulk crystal in our DFT code (32 atoms): 8 s on 60 vCPUs (AMD EPYC).", "r²SCAN+rVV10 relaxation of a slab in our DFT code, 3 runs (128 to 296 atoms): 119 to 1,723 s each on 16 vCPUs (Intel Xeon).", "r²SCAN+rVV10 single point of a slab in our DFT code (296 atoms): 466 s on 60 vCPUs (Intel Xeon).", "r²SCAN+rVV10 single point of a slab in our DFT code, 2 runs (128 to 168 atoms): 90 to 303 s each on 16 vCPUs (Intel Xeon)."]}